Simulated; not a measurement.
{"series": "Adsorption of light diatomic gases on hydroxylated α-Al₂O₃(0001), with 15.3 bridging OH per nm²", "what_changes": "the molecule", "about": "These values are gathered from the members' own records, and the series may have further members that aren't given here. A pair of members is compared in the methods that have both. The methods disagree on it if two put it in opposite orders, each by more than any stated margin, and it's otherwise too close to tell if one is within that margin. Signs are counted likewise. A percentage is null where the mean size is within the margin. Agreement between methods doesn't show that they're right.", "quantities": [{"quantity": "adsorption energy, in eV", "methods_and_checks": ["Plane-wave PAW DFT, with one adsorbate in a periodic slab's cell. A learned potential proposed the poses, r²SCAN+rVV10 relaxed the best, and the other functionals took its lowest structure, which they relaxed again on metals and left as it was elsewhere, so another form may be lower in them. Each value is for the lowest structure found in which the adsorbate stays whole, counted from the clean slab and the free adsorbate, and is negative for binding. A member that reacted in every start, or in effect in its lowest structure, is missing. Reactions weren't searched for and no barrier was calculated, so a member with no remark on a lower product may be only metastable too. Members can also differ in their cell, as each one's coverage shows, and unlike surfaces in their slab's thickness and in how fully they're ended."], "members": [{"member": "H2", "note": "0.7 per nm²; no bond to the surface; its class is unchecked against measurements", "r²SCAN+rVV10": -0.09, "rev-vdW-DF2": -0.08, "RPBE-D3": -0.12, "HSE06-D3": -0.1, "ωB97M-V": -0.09}, {"member": "N2", "note": "0.7 per nm²; no bond to the surface; its class is unchecked against measurements", "r²SCAN+rVV10": -0.15, "rev-vdW-DF2": -0.13, "RPBE-D3": -0.17, "HSE06-D3": -0.16, "ωB97M-V": -0.15}, {"member": "CO", "note": "0.7 per nm²; no bond to the surface; its class is unchecked against measurements", "r²SCAN+rVV10": -0.23, "rev-vdW-DF2": -0.2, "RPBE-D3": -0.24, "HSE06-D3": -0.24, "ωB97M-V": -0.21}, {"member": "NO", "note": "0.7 per nm²; hydrogen-bonded; its class is unchecked against measurements", "r²SCAN+rVV10": -0.3, "rev-vdW-DF2": -0.29, "RPBE-D3": -0.27, "HSE06-D3": -0.21, "ωB97M-V": -0.19}, {"member": "O2", "note": "0.7 per nm²; no bond to the surface; its class is unchecked against measurements", "r²SCAN+rVV10": -0.15, "rev-vdW-DF2": -0.12, "RPBE-D3": -0.13, "HSE06-D3": -0.12, "ωB97M-V": -0.14}], "agreement": {"margin": 0.05, "all methods": {"on_each_member's_sign": {"agree": 5, "disagree": 0}, "on_each_pair's_order": {"agree": 4, "disagree": 0, "too_close_to_tell": 6}}, "rev-vdW-DF2 against r²SCAN+rVV10": {"on_each_member's_sign": {"agree": 5, "disagree": 0}, "on_each_pair's_order": {"agree": 7, "disagree": 0, "too_close_to_tell": 3}, "mean_difference": 0.02, "mean_absolute_difference_as_percent_of_the_mean_size": 10.9, "mean_absolute_difference_in_changes_between_members_as_percent_of_their_mean_size": 12.0}, "RPBE-D3 against r²SCAN+rVV10": {"on_each_member's_sign": {"agree": 5, "disagree": 0}, "on_each_pair's_order": {"agree": 6, "disagree": 0, "too_close_to_tell": 4}, "mean_difference": -0.002, "mean_absolute_difference_as_percent_of_the_mean_size": 12.0, "mean_absolute_difference_in_changes_between_members_as_percent_of_their_mean_size": 32.0}, "HSE06-D3 against r²SCAN+rVV10": {"on_each_member's_sign": {"agree": 5, "disagree": 0}, "on_each_pair's_order": {"agree": 6, "disagree": 0, "too_close_to_tell": 4}, "mean_difference": 0.018, "mean_absolute_difference_as_percent_of_the_mean_size": 16.3, "mean_absolute_difference_in_changes_between_members_as_percent_of_their_mean_size": 48.0}, "ωB97M-V against r²SCAN+rVV10": {"on_each_member's_sign": {"agree": 5, "disagree": 0}, "on_each_pair's_order": {"agree": 5, "disagree": 0, "too_close_to_tell": 5}, "mean_difference": 0.028, "mean_absolute_difference_as_percent_of_the_mean_size": 15.2, "mean_absolute_difference_in_changes_between_members_as_percent_of_their_mean_size": 48.0}}}]}